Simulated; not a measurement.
{"series": "Wet etching by H₂O₂ with F⁻, as an oxidant, with 3 further water molecules: MH₂(OH)–M′H₃", "what_changes": "the elements M and M′", "about": "These values are gathered from the members' own records, and the series may have further members that aren't given here. A pair of members is compared in the methods that have both. The methods disagree on it if two put it in opposite orders, each by more than any stated margin, and it's otherwise too close to tell if one is within that margin. Signs are counted likewise. A percentage is null where the mean size is within the margin. Agreement between methods doesn't show that they're right.", "quantities": [{"quantity": "the free-energy barrier at 25 °C, in kJ/mol, as the largest rise from the separate reactants, their complex or an intermediate", "methods_and_checks": ["Each cluster is a free molecule, whose name gives the bond that breaks after a dash, or as atoms 1 and 2 of its SMILES, and one step's rate isn't a film's etch rate. The functionals' values are def2-TZVPD single points by PySCF 2.15.1, in SMD water unless another continuum is named, on B3LYP-D4's structures, which a learned potential proposed, and with B3LYP-D4's vibrations. Any CCSD(T) is Psi4 1.11's DLPNO, with MP2's correction to the basis limit and ωB97M-V's solvation. The separate reactants are the cluster alone, and the etchant with its waters, each at 1 mol/L but for water, which is pure. Every method's barrier is along the path whose top is the lowest found by ωB97M-V, though it may start from a minimum beside that path, and every method's highest free energy is on that same path, which needn't be the lowest by the other methods. These calculations missed their check against measurements. ωB97M-V's barriers are 13 kJ/mol (17%) off on average for molecules in water, and order 49 of 53 clearly different pairs rightly, but its differences are about as far off as the measured ones are large. Against films' etch rates it's 27 kJ/mol (30%) off for Si, Ge and their compounds, and 44 (54%) too low for metals' oxides. It orders only 24 of 35 clear pairs of films rightly, and wrongly makes nitride faster than silica in dilute HF, and Ge slower than Si in H₂O₂.", "In our oxidations by peroxides, ωB97M-V is on average 14 kJ/mol (about 12% of the barrier) above CCSD(T) at 100 highest saddles whose O–O is over 1.7 Å, by up to 49, but on average level with it at 292 shorter ones. So a barrier with a long O–O is probably too high, and its choice between two mechanisms with unlike O–O lengths is unreliable.", "The products' complex is the lowest oxidised form that was found, which may lie further steps beyond the last saddle.", "The etchant's parts start together, and the cost of bringing them together from a dilute bath is left out."], "members": [{"member": "SiH₂(OH)–SiH₃", "note": "Oxidation in several steps. Its zero leaves out the coming together of F⁻ and H₂O₂ from a dilute bath, whose free energy is −6 kJ/mol by ωB97M-V at 1 mol/L, from three waters round each. Its record lists a doubt.", "ωB97M-V": 78.8, "PBE0-D3(BJ)": 67.8, "r²SCAN-D4": 63.5, "LC-ωPBE-D3(BJ)": 100.2, "CCSD(T)": 77.0, "ωB97M-V in C-PCM": 63.9}, {"member": "SiH₂(OH)–GeH₃", "note": "Oxidation in several steps. Its zero leaves out the coming together of F⁻ and H₂O₂ from a dilute bath, whose free energy is −6 kJ/mol by ωB97M-V at 1 mol/L, from three waters round each.", "ωB97M-V": 85.0, "PBE0-D3(BJ)": 66.9, "LC-ωPBE-D3(BJ)": 111.5, "ωB97M-V in C-PCM": 69.9}, {"member": "GeH₂(OH)–SiH₃", "note": "Oxidation in several steps. Its zero leaves out the coming together of F⁻ and H₂O₂ from a dilute bath, whose free energy is −6 kJ/mol by ωB97M-V at 1 mol/L, from three waters round each.", "ωB97M-V": 98.6, "PBE0-D3(BJ)": 85.4, "r²SCAN-D4": 69.9, "LC-ωPBE-D3(BJ)": 124.1, "ωB97M-V in C-PCM": 78.2}, {"member": "GeH₂(OH)–GeH₃", "note": "Oxidation in one step. Its zero leaves out the coming together of F⁻ and H₂O₂ from a dilute bath, whose free energy is −6 kJ/mol by ωB97M-V at 1 mol/L, from three waters round each.", "ωB97M-V": 150.1, "PBE0-D3(BJ)": 131.4, "r²SCAN-D4": 100.0, "LC-ωPBE-D3(BJ)": 176.1, "ωB97M-V in C-PCM": 128.7}]}, {"quantity": "the path's highest free energy above the separate reactants at 25 °C, in kJ/mol", "methods_and_checks": ["Each cluster is a free molecule, whose name gives the bond that breaks after a dash, or as atoms 1 and 2 of its SMILES, and one step's rate isn't a film's etch rate. The functionals' values are def2-TZVPD single points by PySCF 2.15.1, in SMD water unless another continuum is named, on B3LYP-D4's structures, which a learned potential proposed, and with B3LYP-D4's vibrations. Any CCSD(T) is Psi4 1.11's DLPNO, with MP2's correction to the basis limit and ωB97M-V's solvation. The separate reactants are the cluster alone, and the etchant with its waters, each at 1 mol/L but for water, which is pure. Every method's barrier is along the path whose top is the lowest found by ωB97M-V, though it may start from a minimum beside that path, and every method's highest free energy is on that same path, which needn't be the lowest by the other methods. These calculations missed their check against measurements. ωB97M-V's barriers are 13 kJ/mol (17%) off on average for molecules in water, and order 49 of 53 clearly different pairs rightly, but its differences are about as far off as the measured ones are large. Against films' etch rates it's 27 kJ/mol (30%) off for Si, Ge and their compounds, and 44 (54%) too low for metals' oxides. It orders only 24 of 35 clear pairs of films rightly, and wrongly makes nitride faster than silica in dilute HF, and Ge slower than Si in H₂O₂.", "In our oxidations by peroxides, ωB97M-V is on average 14 kJ/mol (about 12% of the barrier) above CCSD(T) at 100 highest saddles whose O–O is over 1.7 Å, by up to 49, but on average level with it at 292 shorter ones. So a barrier with a long O–O is probably too high, and its choice between two mechanisms with unlike O–O lengths is unreliable.", "The products' complex is the lowest oxidised form that was found, which may lie further steps beyond the last saddle.", "The etchant's parts start together, and the cost of bringing them together from a dilute bath is left out."], "members": [{"member": "SiH₂(OH)–SiH₃", "ωB97M-V": 78.8, "PBE0-D3(BJ)": 67.8, "r²SCAN-D4": 63.5, "LC-ωPBE-D3(BJ)": 100.2, "CCSD(T)": 77.0, "ωB97M-V in C-PCM": 63.9}, {"member": "SiH₂(OH)–GeH₃", "ωB97M-V": 85.0, "PBE0-D3(BJ)": 66.9, "LC-ωPBE-D3(BJ)": 111.5, "ωB97M-V in C-PCM": 69.9}, {"member": "GeH₂(OH)–SiH₃", "ωB97M-V": 98.6, "PBE0-D3(BJ)": 85.4, "r²SCAN-D4": 69.9, "LC-ωPBE-D3(BJ)": 124.1, "ωB97M-V in C-PCM": 78.2}, {"member": "GeH₂(OH)–GeH₃", "ωB97M-V": 150.1, "PBE0-D3(BJ)": 131.4, "r²SCAN-D4": 100.0, "LC-ωPBE-D3(BJ)": 176.1, "ωB97M-V in C-PCM": 128.7}]}]}